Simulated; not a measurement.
{"material": "I4/mcm W₅Si₃(110) on Pnma SrV₂O₆(001)", "family": "metals on semiconductors and insulators", "design": {"substrate": "SrV2O6", "film": "W5Si3", "fit": 1}, "method": "One abrupt interface between two stoichiometric slabs in vacuum, at 0 K, with the film strained to the substrate. Indices are on the axes of each space group's standard setting. Each crystal was relaxed beforehand in r²SCAN+rVV10 in VASP. The learned potential PET-MAD ranked its faces and endings, and with D3 chose the arrangement, and but for magnetic metals and some other magnets set the film's thinning and inner displacements and each slab's far face, which DFT holds as they are. r²SCAN+rVV10 in our DFT code (PAW, 480 eV, dipole correction) relaxed up to 6 Å on each side of the interface, and the same atoms of each slab alone, for up to three pairs of endings. The values are those of the pair with the highest work of separation less the cost of its two cuts, which is the potential's less what the bare slabs gain in DFT. Band edges are those of the unstrained bulk crystals in HSE06, plus any spin–orbit shift from r²SCAN in VASP, lined up by the atoms' potentials in each slab's middle, and followed to the interface along any field there.", "check_against_measurements": {"summary": "The barriers were compared with published measurements on 249 pairs, whatever face was measured and with a pair's two barriers related by its measured gap, and were 0.45 eV off for electrons and 0.53 for holes (root mean square), with the largest misses on wide gaps. Their differences between two substrates under one metal beat predicting none, though for electrons only narrowly without the gaps of over 5 eV, but those between two metals on one substrate didn't: they were 0.44 eV off against 0.38, though 70% of those measured at 0.2 eV or more had the right sign. The works were compared with those of 62 pairs, mostly from liquid drops on ceramics or glass and then raised by 28% (the median by which the solid metals' calculated surface energies exceed their liquids' measured surface tensions), and were 0.76 J/m² too high on average, most of all on nitrides, SiC and diamond, and their differences were worse than predicting none (1.04 against 0.54 J/m²). The dipole is unchecked. Where two metals' barriers were calculated to differ by 0.65 eV or more, the measured difference was typically a third of that, so a ranking of metals is the calculation's, and may not hold in real contacts. The 25 electron barriers that were calculated at 0.6 eV or less, with 1.5 eV or more for holes, were 0.5 eV too low on average. About a fifth of the library was added after this comparison: most of its magnets, ordered alloys and semimetals, every crystal of over 24 atoms, and those with Pr, Nd or a noble gas. Eleven electron barriers with those metals, seven of them Cr's, were then 0.77 eV off, or 0.43 without Cr on BN, which was 2.2 eV too low. Three more were stopped unfinished.", "properties": {"electron barrier": {"bar": "missed, with an error in a change of substrate of 0.63 eV, against a bar of 0.40 and 1.31 for predicting no change", "least_change_taken_as_resolved": "0.65 eV"}, "hole barrier": {"bar": "missed, with an error in a change of substrate of 0.80 eV, against a bar of 0.40 and 1.71 for predicting no change", "least_change_taken_as_resolved": "0.8 eV"}}, "failed": {"a barrier's change between two metals on one substrate": "an error of 0.44 eV, against a bar of 0.40 and 0.38 for predicting no change", "work of separation": "an error in a change of 1.04 J/m², against a bar of 0.45 and 0.54 for predicting no change"}}, "known_limit": "Against measurements of liquid metals on crystals with a gap, this method's works of separation did worse than predicting no change. They are those of ideal, clean faces, and can be many times the measured ones, above all on diamond, SiC and nitrides.", "warnings": ["Only those faces of SrV₂O₆ that have small cells were tried, so it may have one of lower energy.", "Nothing tests how far the two crystals would react in time, or whether this interface could be grown. Other faces, endings or oxygen contents can give very different values."], "caution": "Some of these results are doubtful; see the notes after them.", "substrate": {"formula": "SrV2O6", "space_group": "Pnma", "lattice_lengths_A": [9.663, 3.646, 12.536], "face": "(001)", "cells_in_the_ending": 1, "outer_planes_before_relaxing": "O, VO₂ at 0.7 Å, SrVO at 1.2 Å, O at 2.4 Å", "on_the_relaxed_bare_face": "each element's outermost atom lies at a depth of 0.0 Å for O, 0.7 Å for V and 1.2 Å for Sr", "hse06_gap_eV": 4.21, "r2scan_rvv10_gap_without_spin_orbit_coupling_eV": 2.97, "spin_orbit_coupling_included": true, "bare_ionisation_energy_eV": 8.21, "bare_electron_affinity_eV": 4.0}, "film": {"formula": "W5Si3", "space_group": "I4/mcm", "lattice_lengths_A": [9.595, 9.595, 4.925], "face": "(110)", "cells_in_the_ending": 1, "outer_planes_before_relaxing": "W₂Si, W₂ at 1.0 Å, W₂Si₂ at 2.4 Å", "on_the_relaxed_bare_face": "each element's outermost atom lies at a depth of 0.0 Å for Si and 0.3 Å for W", "note": "The lattice lengths are the unstrained crystal's, and the bare levels the strained film's.", "bare_work_function_eV": 4.62}, "fit": "2 cells of W₅Si₃(110) on 2 of SrV₂O₆(001), with [1-11] along [010], in 70.5 Å² and 172 atoms; the film is strained by +4.9% and +0.5% in the plane and −1.7% along its normal", "values": {"electron_barrier_eV": 0.61, "hole_barrier_eV": 3.59, "work_of_separation_J_per_m2": 1.83, "shortest_distance_across_A": 1.74, "interface_dipole_eV": 0.0}, "standard_errors": {}, "definitions": {"electron_barrier_eV": "The substrate's conduction edge less the Fermi level.", "hole_barrier_eV": "The Fermi level less the substrate's valence edge.", "work_of_separation_J_per_m2": "The energy to part the interface into two relaxed slabs, with the film still strained.", "shortest_distance_across_A": "The shortest distance between an atom of the substrate and one of the film.", "interface_dipole_eV": "How far joining raises the film's levels against the substrate's, from where a common vacuum level puts them."}, "search": ["the learned potential PET-MAD, with D3's dispersion, relaxed 30 placings of 3 pairs of endings, and has a work of separation of 1.82 J/m² for this one", "SrV₂O₆ ends, before relaxing and in one cell of its face, in O, VO₂ at 0.7 Å, SrVO at 1.2 Å, O at 2.4 Å", "W₅Si₃ ends, before relaxing and in one cell of its face, in W₂Si, W₂ at 1.0 Å, W₂Si₂ at 2.4 Å"], "other_endings": ["in the same DFT with W₅Si₃ ending in Si, W₂Si at 1.0 Å, W₂ at 2.0 Å (the cut goes through a plane of Si₂, and leaves it partly filled, with Si), which ranks 0.58 J/m² behind: electron barrier 0.56 eV, hole barrier 3.64 eV, dipole +0.35 eV and work of separation 1.26 J/m², with a bare work function of 4.92 eV for W₅Si₃ and Si–O nearest across (its joined cell's furthest atom, of O, moved 0.73 Å; less sure, for charge in r²SCAN's own bands)", "in the same DFT with W₅Si₃ ending in Si₂, W₂Si at 1.0 Å, W₂ at 2.0 Å, which ranks 0.82 J/m² behind: electron barrier 0.61 eV, hole barrier 3.60 eV, dipole +0.27 eV and work of separation 1.03 J/m², with a bare work function of 4.89 eV for W₅Si₃ and Si–O nearest across (its joined cell's furthest atom, of O, moved 0.76 Å)"], "bonding": "shortest distance across 1.74 Å (Si–O, the film's atom first); contacts within 1.17 times their covalent radii and 0.7 Å of both atoms' shortest: Si–O 1.4 per nm² at 1.74 Å, W–O 9.9 per nm² at 1.79–2.18 Å, W–Sr 1.4 per nm² at 3.82 Å", "structure": {"cell_A": [[-7.292, 0.0, 0.0], [-3.646, -9.663, 0.0], [0.0, 0.0, 46.08]], "symbols": "O O V O O Sr V O O O O V Sr O O V O O O O V O O Sr V O O O O V Sr O O V O O O O V O O Sr V O O O O V Sr O O V O O O O V O O Sr V O O O O V Sr O O V O O O O V O O Sr V O O O O V Sr O O V O O O O V O O Sr V O O O O V Sr O O V O O Si Si W W Si W W W W Si Si W W Si W W Si Si W W Si W W W W Si Si W W Si W W Si Si W W Si W W W W Si Si W W Si W W Si Si W W Si W W W W Si Si W W Si W W", "substrate_atoms": 108, "positions_from_the_learned_potential_A": [[-6.38, -3.91, 7.08], [-4.56, -1.82, 7.48], [-6.38, -2.41, 7.79], [-6.38, -0.29, 7.81], [-4.55, -7.94, 7.84], [-6.38, -6.16, 8.27], [-4.55, -9.6, 8.23], [-6.38, -2.7, 9.38], [-4.56, -5.14, 9.73], [-4.55, -0.17, 9.86], [-6.38, -7.54, 10.28], [-4.56, -4.8, 11.35], [-6.38, -1.24, 11.38], [-4.56, -3.16, 11.59], [-6.38, -5.14, 11.82], [-6.38, -7.19, 11.85], [-4.56, -6.7, 12.13], [-6.38, -8.67, 12.66], [-4.56, -1.0, 13.21], [-6.38, -2.95, 13.76], [-4.56, -2.47, 14.05], [-4.56, -4.52, 14.05], [-6.38, -6.52, 14.26], [-4.56, -8.39, 14.45], [-6.38, -4.86, 14.52], [-4.56, -2.1, 15.63], [-6.38, -9.4, 16.0], [-6.38, -4.57, 16.14], [-4.56, -6.93, 16.51], [-6.38, -0.03, 17.62], [-4.56, -3.56, 17.68], [-6.38, -1.68, 17.88], [-4.56, -9.35, 18.09], [-4.56, -7.3, 18.09], [-6.38, -7.78, 18.38], [-4.56, -5.83, 18.92], [-6.38, -3.83, 19.48], [-4.55, -1.85, 19.92], [-6.33, -2.37, 20.27], [-6.38, -0.27, 20.5], [-4.61, -7.91, 20.48], [-6.39, -6.05, 20.83], [-4.62, -9.56, 20.63], [-6.17, -2.82, 21.82], [-4.58, -5.19, 22.81], [-4.25, -0.21, 22.22], [-6.5, -7.56, 23.23], [-4.42, -5.1, 24.44], [-6.38, -0.81, 23.16], [-4.81, -1.04, 24.93], [-6.64, -5.23, 24.74], [-6.67, -7.25, 24.8], [-4.78, -6.75, 25.32], [-6.2, -8.79, 25.78], [-2.73, -3.91, 7.08], [-0.91, -1.82, 7.48], [-2.73, -2.41, 7.79], [-2.73, -0.29, 7.81], [-8.2, -7.94, 7.84], [-2.73, -6.16, 8.27], [-8.2, -9.6, 8.23], [-2.73, -2.7, 9.38], [-8.2, -5.14, 9.73], [-0.91, -0.17, 9.86], [-10.02, -7.54, 10.28], [-8.2, -4.8, 11.35], [-2.73, -1.24, 11.38], [-8.2, -3.16, 11.59], [-2.73, -5.14, 11.82], [-2.74, -7.19, 11.85], [-8.2, -6.7, 12.13], [-10.03, -8.67, 12.66], [-0.91, -1.0, 13.21], [-2.73, -2.95, 13.76], [-8.2, -2.47, 14.05], [-8.2, -4.52, 14.05], [-2.73, -6.52, 14.26], [-8.2, -8.39, 14.45], [-2.73, -4.86, 14.52], [-0.91, -2.1, 15.63], [-10.03, -9.4, 16.0], [-2.73, -4.57, 16.14], [-8.2, -6.93, 16.51], [-2.73, -0.03, 17.62], [-8.2, -3.56, 17.68], [-2.73, -1.68, 17.88], [-8.2, -9.35, 18.09], [-8.2, -7.3, 18.09], [-10.03, -7.78, 18.38], [-8.2, -5.83, 18.92], [-2.73, -3.83, 19.48], [-0.89, -1.89, 20.04], [-2.73, -2.35, 20.26], [-2.73, -0.28, 20.08], [-8.17, -7.9, 20.52], [-2.74, -6.1, 20.73], [-8.13, -9.56, 20.63], [-2.82, -2.67, 21.85], [-8.34, -5.16, 22.55], [-1.22, -0.17, 22.23], [-3.05, -7.61, 22.82], [-8.22, -4.37, 24.01], [-2.64, -1.24, 23.91], [-7.87, -2.76, 23.83], [-2.74, -4.19, 24.66], [-3.2, -7.45, 24.43], [-8.71, -7.34, 24.92], [-3.71, -9.1, 24.96], [-4.72, -4.88, 39.0], [-5.63, -7.29, 39.0], [-3.28, -6.8, 37.94], [-7.98, -7.79, 37.94], [-8.37, -4.89, 37.95], [-6.18, -5.71, 37.01], [-3.27, -4.05, 37.01], [-9.73, -8.5, 35.6], [-8.83, -6.09, 35.59], [-4.14, -6.49, 35.65], [-7.13, -8.11, 35.65], [-3.32, -4.03, 34.3], [-6.12, -5.73, 34.3], [-8.37, -4.88, 33.41], [-7.99, -7.78, 33.29], [-3.28, -6.8, 33.29], [-5.63, -7.29, 32.3], [-4.72, -4.88, 32.3], [-2.36, -4.38, 31.34], [-7.06, -5.35, 31.3], [-9.35, -7.45, 31.17], [-7.06, -8.14, 30.31], [-4.2, -6.45, 30.27], [-8.74, -6.08, 29.06], [-9.74, -8.45, 28.72], [-3.25, -4.21, 28.99], [-6.16, -5.79, 28.9], [-4.08, -6.33, 27.34], [-7.15, -8.44, 27.57], [-8.96, -6.93, 26.61], [-7.1, -5.07, 26.74], [-2.34, -4.3, 26.66], [-2.89, -0.05, 39.0], [-3.81, -2.46, 39.0], [-1.46, -1.97, 37.94], [-6.16, -2.96, 37.94], [-6.55, -0.05, 37.95], [-4.35, -0.88, 37.01], [-5.09, -8.88, 37.01], [-7.91, -3.66, 35.6], [-7.01, -1.26, 35.59], [-2.32, -1.66, 35.65], [-5.31, -3.28, 35.65], [-5.14, -8.86, 34.3], [-4.3, -0.89, 34.3], [-6.54, -0.05, 33.41], [-6.16, -2.95, 33.29], [-1.46, -1.97, 33.29], [-3.81, -2.46, 32.3], [-2.9, -0.04, 32.3], [-4.18, -9.22, 31.31], [-5.26, -0.51, 31.34], [-7.44, -2.43, 31.24], [-5.22, -3.31, 30.32], [-2.43, -1.66, 30.35], [-7.08, -1.21, 29.04], [-7.91, -3.65, 29.06], [-5.02, -8.68, 28.97], [-4.45, -0.83, 29.03], [-2.48, -1.77, 27.74], [-5.25, -3.3, 27.68], [-7.52, -2.46, 26.64], [-5.28, -0.88, 26.65], [-4.43, -9.54, 26.75]], "relaxed_positions_A": [[-6.38, -3.91, 7.08], [-4.56, -1.82, 7.48], [-6.38, -2.41, 7.79], [-6.38, -0.29, 7.81], [-4.55, -7.94, 7.84], [-6.38, -6.16, 8.27], [-4.55, -9.6, 8.23], [-6.38, -2.7, 9.38], [-4.56, -5.14, 9.73], [-4.55, -0.17, 9.86], [-6.38, -7.54, 10.28], [-4.56, -4.8, 11.35], [-6.38, -1.24, 11.38], [-4.56, -3.16, 11.59], [-6.38, -5.14, 11.82], [-6.38, -7.19, 11.85], [-4.56, -6.7, 12.13], [-6.38, -8.67, 12.66], [-4.56, -1.0, 13.21], [-6.38, -2.95, 13.76], [-4.56, -2.47, 14.05], [-4.56, -4.52, 14.05], [-6.38, -6.52, 14.26], [-4.56, -8.39, 14.45], [-6.38, -4.86, 14.52], [-4.56, -2.1, 15.63], [-6.38, -9.4, 16.0], [-6.38, -4.57, 16.14], [-4.56, -6.93, 16.51], [-6.38, -0.03, 17.62], [-4.56, -3.56, 17.68], [-6.38, -1.68, 17.88], [-4.56, -9.35, 18.09], [-4.56, -7.3, 18.09], [-6.38, -7.78, 18.38], [-4.56, -5.83, 18.92], [-6.38, -3.83, 19.48], [-4.55, -1.87, 19.94], [-6.34, -2.37, 20.28], [-6.37, -0.29, 20.49], [-4.61, -7.9, 20.46], [-6.4, -6.04, 20.97], [-4.62, -9.56, 20.61], [-6.2, -2.83, 21.82], [-4.53, -5.21, 22.77], [-4.23, -0.21, 22.21], [-6.52, -7.48, 23.21], [-4.35, -5.11, 24.41], [-6.38, -0.79, 23.17], [-4.8, -1.06, 24.9], [-6.56, -5.18, 24.73], [-6.65, -7.22, 24.81], [-4.79, -6.74, 25.34], [-6.21, -8.77, 25.76], [-2.73, -3.91, 7.08], [-0.91, -1.82, 7.48], [-2.73, -2.41, 7.79], [-2.73, -0.29, 7.81], [-8.2, -7.94, 7.84], [-2.73, -6.16, 8.27], [-8.2, -9.6, 8.23], [-2.73, -2.7, 9.38], [-8.2, -5.14, 9.73], [-0.91, -0.17, 9.86], [-10.02, -7.54, 10.28], [-8.2, -4.8, 11.35], [-2.73, -1.24, 11.38], [-8.2, -3.16, 11.59], [-2.73, -5.14, 11.82], [-2.74, -7.19, 11.85], [-8.2, -6.7, 12.13], [-10.03, -8.67, 12.66], [-0.91, -1.0, 13.21], [-2.73, -2.95, 13.76], [-8.2, -2.47, 14.05], [-8.2, -4.52, 14.05], [-2.73, -6.52, 14.26], [-8.2, -8.39, 14.45], [-2.73, -4.86, 14.52], [-0.91, -2.1, 15.63], [-10.03, -9.4, 16.0], [-2.73, -4.57, 16.14], [-8.2, -6.93, 16.51], [-2.73, -0.03, 17.62], [-8.2, -3.56, 17.68], [-2.73, -1.68, 17.88], [-8.2, -9.35, 18.09], [-8.2, -7.3, 18.09], [-10.03, -7.78, 18.38], [-8.2, -5.83, 18.92], [-2.73, -3.83, 19.48], [-0.89, -1.9, 20.03], [-2.73, -2.35, 20.27], [-2.73, -0.28, 20.05], [-8.18, -7.9, 20.5], [-2.75, -6.07, 20.83], [-8.13, -9.56, 20.62], [-2.8, -2.68, 21.85], [-8.32, -5.16, 22.56], [-1.23, -0.18, 22.2], [-3.05, -7.69, 22.79], [-8.19, -4.35, 24.03], [-2.62, -1.22, 23.95], [-7.83, -2.74, 23.91], [-2.74, -4.07, 24.64], [-3.23, -7.47, 24.4], [-8.75, -7.42, 24.9], [-3.8, -9.15, 24.89], [-4.74, -4.85, 39.01], [-5.65, -7.27, 39.0], [-3.31, -6.78, 37.94], [-8.0, -7.76, 37.95], [-8.39, -4.86, 37.95], [-6.2, -5.68, 37.02], [-3.29, -4.02, 37.01], [-9.75, -8.47, 35.6], [-8.85, -6.07, 35.6], [-4.16, -6.46, 35.65], [-7.15, -8.08, 35.65], [-3.34, -4.0, 34.3], [-6.14, -5.7, 34.3], [-8.39, -4.85, 33.41], [-8.01, -7.76, 33.29], [-3.3, -6.78, 33.29], [-5.66, -7.27, 32.3], [-4.74, -4.85, 32.3], [-2.4, -4.37, 31.33], [-7.06, -5.33, 31.27], [-9.38, -7.46, 31.16], [-7.1, -8.1, 30.32], [-4.22, -6.43, 30.26], [-8.76, -6.09, 29.04], [-9.74, -8.47, 28.68], [-3.25, -4.18, 28.98], [-6.16, -5.76, 28.84], [-4.05, -6.29, 27.32], [-7.17, -8.5, 27.56], [-8.95, -6.93, 26.56], [-7.18, -5.06, 26.7], [-2.35, -4.3, 26.63], [-2.91, -0.02, 39.01], [-3.83, -2.44, 39.0], [-1.48, -1.94, 37.94], [-6.18, -2.93, 37.95], [-6.57, -0.03, 37.95], [-4.38, -0.85, 37.02], [-5.11, -8.85, 37.01], [-7.93, -3.64, 35.6], [-7.03, -1.23, 35.6], [-2.34, -1.63, 35.65], [-5.33, -3.25, 35.65], [-5.16, -8.83, 34.3], [-4.32, -0.87, 34.3], [-6.57, -0.02, 33.41], [-6.19, -2.93, 33.29], [-1.48, -1.94, 33.29], [-3.83, -2.43, 32.3], [-2.92, -0.02, 32.3], [-4.24, -9.19, 31.27], [-5.28, -0.5, 31.32], [-7.47, -2.42, 31.24], [-5.25, -3.32, 30.32], [-2.43, -1.62, 30.34], [-7.1, -1.19, 29.04], [-7.92, -3.65, 29.05], [-5.04, -8.6, 28.93], [-4.48, -0.85, 29.03], [-2.5, -1.75, 27.73], [-5.24, -3.25, 27.7], [-7.53, -2.43, 26.71], [-5.28, -0.88, 26.62], [-4.42, -9.53, 26.73]], "largest_force_eV_per_A": 0.072}, "notes_on_the_results": {"warnings": ["The joined cell has rearranged, moving an atom of O in SrV₂O₆ by 2.2 Å, and another search could end elsewhere.", "The crystals have begun to react or mix, and the values include that. These atoms have lost at least half of their shortest bonds to their own crystal, and are bonded to the other: 1 O of SrV₂O₆ (from V to W)."]}, "run_times": ["structure search with the learned potential PET-MAD and D3 (172 atoms): 715 s on 16 vCPUs (AMD EPYC).", "r²SCAN+rVV10 potentials and edges of a bulk crystal in our DFT code (36 atoms): 26 s on 16 vCPUs (Intel Xeon).", "HSE06 band edges of a bulk crystal in our DFT code (36 atoms): 17 s on 60 vCPUs (AMD EPYC).", "r²SCAN+rVV10 relaxation of a slab in our DFT code, 7 runs (64 to 172 atoms): 65 to 1,191 s each on 16 vCPUs (AMD EPYC, Intel Xeon).", "r²SCAN+rVV10 single point of a slab in our DFT code, 3 runs (172 atoms): 233 to 617 s each on 60 vCPUs (Intel Xeon).", "r²SCAN+rVV10 single point of a slab in our DFT code, 4 runs (64 to 108 atoms): 75 to 481 s each on 16 vCPUs (Intel Xeon)."]}